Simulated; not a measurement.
{"series": "Guests on Sb's site in Al4Sb3As (P-43m)", "what_changes": "the guest", "about": "These values are gathered from the members' own records, and the series may have further members that aren't given here. A pair of members is compared in the methods that have both. The methods disagree on it if two put it in opposite orders, each by more than any stated margin, and it's otherwise too close to tell if one is within that margin. Signs are counted likewise. A percentage is null where the mean size is within the margin. Agreement between methods doesn't show that they're right.", "quantities": [{"quantity": "the donor level, at which it stops being positive, in eV below the conduction-band bottom", "methods_and_checks": ["Each member is one guest atom in a supercell at one k-point, corrected for the cell's size, and usually by a larger cell in r²SCAN, which in narrow gaps has four. With VASP its structures were searched for in PBEsol and relaxed in r²SCAN, with rVV10 where that is named. The hybrids HSE06 and DD-RSH-CAM, in our DFT code, start mainly from those and from each other's, and r²SCAN's levels are set against HSE06's band edges, so the three aren't independent. Spin–orbit coupling is left out. Where an element has several sites, members may be on different ones. A value that isn't settled is left out, and the members' own records have further doubts. On 104 measured levels r²SCAN was 14% of the gap off on average, which passed our mark. It missed on 3d metals on a site and in Ge. On 105 measured levels HSE06 was 13% of the gap off on average, which passed our mark. It missed on 3d metals on a site, on interstitials and in Ge. On 98 measured levels DD-RSH-CAM was 16% of the gap off on average, which passed our mark. It missed on 3d metals on a site, on interstitials, in Ge, on single acceptors, on interstitial hydrogen and on 3d metals. The tests of the method as it's run here weren't blind: the calculation, and our rules for which values count, were refined after results on those cases had been seen, though nothing was fitted to them. In earlier blind tests against measurement, all three passed our mark on hydrogen and missed it on single donors, and r²SCAN passed it on 3d metals and missed it on single acceptors. A level in the gap is never negative, so the tally of signs says nothing here."], "members": [{"member": "H", "note": "It is (+2/0) in each method.", "r²SCAN+rVV10": 1.11, "HSE06": 1.09, "DD-RSH-CAM": 1.14}, {"member": "B", "note": "None is counted, though there may be one, in each method. It has no larger supercell."}, {"member": "C", "note": "None was found in each method."}, {"member": "N", "note": "None was found in r²SCAN+rVV10 and HSE06. None is counted, though there may be one, in DD-RSH-CAM."}, {"member": "O", "note": "It is (+1/−1) in each method.", "r²SCAN+rVV10": 0.8, "HSE06": 0.83, "DD-RSH-CAM": 0.87}, {"member": "F", "note": "It is (+2/0) in each method.", "r²SCAN+rVV10": 1.13, "HSE06": 1.09, "DD-RSH-CAM": 1.14}, {"member": "Si", "note": "None was found in each method."}, {"member": "P", "note": "None was found in each method."}, {"member": "S", "note": "It is (+1/−1) in DD-RSH-CAM. A hydrogen-like model gives it in r²SCAN+rVV10 and HSE06.", "r²SCAN+rVV10": 0.02, "HSE06": 0.02, "DD-RSH-CAM": 0.03}, {"member": "Cl", "note": "It is (+2/0) in each method.", "r²SCAN+rVV10": 0.73, "HSE06": 0.72, "DD-RSH-CAM": 0.77}, {"member": "Ge", "note": "None was found in each method."}, {"member": "Se", "note": "A hydrogen-like model gives it in each method.", "r²SCAN+rVV10": 0.02, "HSE06": 0.02, "DD-RSH-CAM": 0.02}, {"member": "Br", "note": "It is (+2/0) in each method.", "r²SCAN+rVV10": 0.52, "HSE06": 0.52, "DD-RSH-CAM": 0.56}, {"member": "Sn", "note": "None is counted, though there may be one, in r²SCAN+rVV10.", "HSE06": 1.41, "DD-RSH-CAM": 1.38}, {"member": "Te", "note": "A hydrogen-like model gives it in each method.", "r²SCAN+rVV10": 0.02, "HSE06": 0.02, "DD-RSH-CAM": 0.02}, {"member": "I", "note": "It is (+2/0) in DD-RSH-CAM.", "r²SCAN+rVV10": 0.19, "HSE06": 0.24, "DD-RSH-CAM": 0.29}, {"member": "Bi", "note": "None was found in each method."}], "agreement": {"margin": 0.05, "all methods": {"on_each_member's_sign": {"agree": 7, "disagree": 0, "too_close_to_tell": 3}, "on_each_pair's_order": {"agree": 41, "disagree": 0, "too_close_to_tell": 4}}, "DD-RSH-CAM against HSE06": {"on_each_member's_sign": {"agree": 7, "disagree": 0, "too_close_to_tell": 3}, "on_each_pair's_order": {"agree": 41, "disagree": 0, "too_close_to_tell": 4}, "mean_difference": 0.026, "mean_absolute_difference_as_percent_of_the_mean_size": 5.4, "mean_absolute_difference_in_changes_between_members_as_percent_of_their_mean_size": 5.3}, "r²SCAN+rVV10 against HSE06": {"on_each_member's_sign": {"agree": 6, "disagree": 0, "too_close_to_tell": 3}, "on_each_pair's_order": {"agree": 32, "disagree": 0, "too_close_to_tell": 4}, "mean_difference": -0.00111, "mean_absolute_difference_as_percent_of_the_mean_size": 3.3, "mean_absolute_difference_in_changes_between_members_as_percent_of_their_mean_size": 5.5}}}, {"quantity": "the acceptor level, at which it turns negative, in eV above the valence-band top", "methods_and_checks": ["Each member is one guest atom in a supercell at one k-point, corrected for the cell's size, and usually by a larger cell in r²SCAN, which in narrow gaps has four. With VASP its structures were searched for in PBEsol and relaxed in r²SCAN, with rVV10 where that is named. The hybrids HSE06 and DD-RSH-CAM, in our DFT code, start mainly from those and from each other's, and r²SCAN's levels are set against HSE06's band edges, so the three aren't independent. Spin–orbit coupling is left out. Where an element has several sites, members may be on different ones. A value that isn't settled is left out, and the members' own records have further doubts. On 104 measured levels r²SCAN was 14% of the gap off on average, which passed our mark. It missed on 3d metals on a site and in Ge. On 105 measured levels HSE06 was 13% of the gap off on average, which passed our mark. It missed on 3d metals on a site, on interstitials and in Ge. On 98 measured levels DD-RSH-CAM was 16% of the gap off on average, which passed our mark. It missed on 3d metals on a site, on interstitials, in Ge, on single acceptors, on interstitial hydrogen and on 3d metals. The tests of the method as it's run here weren't blind: the calculation, and our rules for which values count, were refined after results on those cases had been seen, though nothing was fitted to them. In earlier blind tests against measurement, all three passed our mark on hydrogen and missed it on single donors, and r²SCAN passed it on 3d metals and missed it on single acceptors. A level in the gap is never negative, so the tally of signs says nothing here."], "members": [{"member": "H", "note": "It is (0/−2) in HSE06 and DD-RSH-CAM.", "r²SCAN+rVV10": 1.24, "HSE06": 1.22, "DD-RSH-CAM": 1.23}, {"member": "C", "note": "A hydrogen-like model gives it in each method.", "r²SCAN+rVV10": 0.06, "HSE06": 0.06, "DD-RSH-CAM": 0.06}, {"member": "N", "note": "None was found in r²SCAN+rVV10 and HSE06. None is counted, though there may be one, in DD-RSH-CAM."}, {"member": "O", "note": "It is (+1/−1) in each method.", "r²SCAN+rVV10": 0.62, "HSE06": 0.6, "DD-RSH-CAM": 0.6}, {"member": "F", "note": "It is (0/−2) in each method.", "r²SCAN+rVV10": 1.39, "HSE06": 1.33, "DD-RSH-CAM": 1.34}, {"member": "Si", "note": "It is probably shallower than is given in r²SCAN+rVV10. A spread carrier makes it less sure in HSE06 and DD-RSH-CAM.", "r²SCAN+rVV10": 0.1, "HSE06": 0.19, "DD-RSH-CAM": 0.25}, {"member": "P", "note": "None was found in each method."}, {"member": "S", "note": "It is (+1/−1) in DD-RSH-CAM. None was found in r²SCAN+rVV10 and HSE06.", "DD-RSH-CAM": 1.44}, {"member": "Cl", "note": "None was found in each method."}, {"member": "Ge", "note": "It is probably shallower than is given in r²SCAN+rVV10. A spread carrier makes it less sure in HSE06 and DD-RSH-CAM.", "r²SCAN+rVV10": 0.11, "HSE06": 0.22, "DD-RSH-CAM": 0.29}, {"member": "Se", "note": "None was found in each method."}, {"member": "Br", "note": "None was found in each method."}, {"member": "Sn", "r²SCAN+rVV10": 0.49, "HSE06": 0.36, "DD-RSH-CAM": 0.42}, {"member": "Te", "note": "None was found in each method."}, {"member": "I", "note": "None is counted, though there may be one, in each method."}, {"member": "Bi", "note": "None was found in each method."}], "agreement": {"margin": 0.05, "all methods": {"on_each_member's_sign": {"agree": 7, "disagree": 0}, "on_each_pair's_order": {"agree": 18, "disagree": 0, "too_close_to_tell": 3}}, "r²SCAN+rVV10 against DD-RSH-CAM": {"on_each_member's_sign": {"agree": 7, "disagree": 0}, "on_each_pair's_order": {"agree": 18, "disagree": 0, "too_close_to_tell": 3}, "mean_difference": -0.0257, "mean_absolute_difference_as_percent_of_the_mean_size": 11.5, "mean_absolute_difference_in_changes_between_members_as_percent_of_their_mean_size": 19.1}, "HSE06 against DD-RSH-CAM": {"on_each_member's_sign": {"agree": 7, "disagree": 0}, "on_each_pair's_order": {"agree": 20, "disagree": 0, "too_close_to_tell": 1}, "mean_difference": -0.03, "mean_absolute_difference_as_percent_of_the_mean_size": 5.0, "mean_absolute_difference_in_changes_between_members_as_percent_of_their_mean_size": 6.2}}}, {"quantity": "formation energy from the elements at 0 K, with the Fermi level in mid-gap, in eV", "methods_and_checks": ["The guest comes from its element at 0 K, and any atom that it replaces returns to its own, so no compound limits their chemical potentials. The Fermi level is in the middle of HSE06's gap, and each method has its own lowest charge there. The elements have r²SCAN's structures and magnetic orders in each method, but for weak moments and moves worth under 0.05 eV, and any change that r²SCAN found in a larger supercell is added in each. Unless it's noted otherwise, the r²SCAN and rev-vdW-DF2 values are VASP's, shifted by our DFT code's difference from it on single points in r²SCAN. The HSE06 value comes from the same code and supercells as its levels, with no dispersion forces. The rev-vdW-DF2 value comes from single points in VASP on r²SCAN's structures and spins, at each charge within 0.5 eV of the lowest in r²SCAN. HSE06's and rev-vdW-DF2's formation energies haven't been checked against measurements."], "members": [{"member": "H", "r²SCAN+rVV10": 2.8, "HSE06": 2.87, "rev-vdW-DF2": 2.18}, {"member": "B", "note": "It has no larger supercell.", "r²SCAN+rVV10": 2.48, "HSE06": 2.49, "rev-vdW-DF2": 1.9}, {"member": "C", "r²SCAN+rVV10": 1.58, "HSE06": 1.74, "rev-vdW-DF2": 1.07}, {"member": "N", "note": "The shift of VASP's values is 0.21 eV upwards.", "r²SCAN+rVV10": 0.04, "HSE06": 0.43, "rev-vdW-DF2": -0.48}, {"member": "O", "r²SCAN+rVV10": -1.87, "HSE06": -1.59, "rev-vdW-DF2": -2.38}, {"member": "F", "r²SCAN+rVV10": -2.09, "HSE06": -1.85, "rev-vdW-DF2": -2.45}, {"member": "Si", "r²SCAN+rVV10": 1.03, "HSE06": 1.01, "rev-vdW-DF2": 0.71}, {"member": "P", "r²SCAN+rVV10": -0.71, "HSE06": -0.66, "rev-vdW-DF2": -0.86}, {"member": "S", "r²SCAN+rVV10": -0.85, "HSE06": -0.7, "rev-vdW-DF2": -1.04}, {"member": "Cl", "r²SCAN+rVV10": 0.41, "HSE06": 0.72, "rev-vdW-DF2": 0.02}, {"member": "Ge", "r²SCAN+rVV10": 0.76, "HSE06": 0.78, "rev-vdW-DF2": 0.51}, {"member": "Se", "r²SCAN+rVV10": -0.79, "HSE06": -0.71, "rev-vdW-DF2": -0.85}, {"member": "Br", "r²SCAN+rVV10": 0.86, "HSE06": 0.97, "rev-vdW-DF2": 0.69}, {"member": "Sn", "r²SCAN+rVV10": 1.28, "HSE06": 1.29, "rev-vdW-DF2": 1.07}, {"member": "Te", "r²SCAN+rVV10": -0.28, "HSE06": -0.25, "rev-vdW-DF2": -0.26}, {"member": "I", "r²SCAN+rVV10": 1.23, "HSE06": 1.35, "rev-vdW-DF2": 1.11}, {"member": "Bi", "r²SCAN+rVV10": 0.6, "HSE06": 0.59, "rev-vdW-DF2": 0.56}], "agreement": {"margin": 0.1, "all methods": {"on_each_member's_sign": {"agree": 15, "disagree": 1, "too_close_to_tell": 1}, "on_each_pair's_order": {"agree": 123, "disagree": 2, "too_close_to_tell": 11}}, "HSE06 against r²SCAN+rVV10": {"on_each_member's_sign": {"agree": 16, "disagree": 0, "too_close_to_tell": 1}, "on_each_pair's_order": {"agree": 128, "disagree": 1, "too_close_to_tell": 7}, "mean_difference": 0.118, "mean_absolute_difference_as_percent_of_the_mean_size": 10.5, "mean_absolute_difference_in_changes_between_members_as_percent_of_their_mean_size": 8.7}, "rev-vdW-DF2 against r²SCAN+rVV10": {"on_each_member's_sign": {"agree": 15, "disagree": 0, "too_close_to_tell": 2}, "on_each_pair's_order": {"agree": 126, "disagree": 1, "too_close_to_tell": 9}, "mean_difference": -0.293, "mean_absolute_difference_as_percent_of_the_mean_size": 25.5, "mean_absolute_difference_in_changes_between_members_as_percent_of_their_mean_size": 14.9}}}, {"quantity": "its charge with the Fermi level in mid-gap", "methods_and_checks": ["Each member is one guest atom in a supercell at one k-point, corrected for the cell's size, and usually by a larger cell in r²SCAN, which in narrow gaps has four. With VASP its structures were searched for in PBEsol and relaxed in r²SCAN, with rVV10 where that is named. The hybrids HSE06 and DD-RSH-CAM, in our DFT code, start mainly from those and from each other's, and r²SCAN's levels are set against HSE06's band edges, so the three aren't independent. Spin–orbit coupling is left out. Where an element has several sites, members may be on different ones. A value that isn't settled is left out, and the members' own records have further doubts. On 104 measured levels r²SCAN was 14% of the gap off on average, which passed our mark. It missed on 3d metals on a site and in Ge. On 105 measured levels HSE06 was 13% of the gap off on average, which passed our mark. It missed on 3d metals on a site, on interstitials and in Ge. On 98 measured levels DD-RSH-CAM was 16% of the gap off on average, which passed our mark. It missed on 3d metals on a site, on interstitials, in Ge, on single acceptors, on interstitial hydrogen and on 3d metals. The tests of the method as it's run here weren't blind: the calculation, and our rules for which values count, were refined after results on those cases had been seen, though nothing was fitted to them. In earlier blind tests against measurement, all three passed our mark on hydrogen and missed it on single donors, and r²SCAN passed it on 3d metals and missed it on single acceptors. In the tallies, a charge of 0 or two equal charges count as too close to tell."], "members": [{"member": "H", "r²SCAN+rVV10": 0.0, "HSE06": 0.0, "DD-RSH-CAM": 0.0}, {"member": "B", "note": "It has no larger supercell.", "r²SCAN+rVV10": -2.0, "HSE06": -2.0, "DD-RSH-CAM": -2.0}, {"member": "C", "r²SCAN+rVV10": -1.0, "HSE06": -1.0, "DD-RSH-CAM": -1.0}, {"member": "N", "r²SCAN+rVV10": 0.0, "HSE06": 0.0, "DD-RSH-CAM": 0.0}, {"member": "O", "r²SCAN+rVV10": -1.0, "HSE06": -1.0, "DD-RSH-CAM": -1.0}, {"member": "F", "r²SCAN+rVV10": 0.0, "HSE06": 0.0, "DD-RSH-CAM": 0.0}, {"member": "Si", "r²SCAN+rVV10": -1.0, "HSE06": -1.0, "DD-RSH-CAM": -1.0}, {"member": "P", "r²SCAN+rVV10": 0.0, "HSE06": 0.0, "DD-RSH-CAM": 0.0}, {"member": "S", "r²SCAN+rVV10": 1.0, "HSE06": 1.0, "DD-RSH-CAM": 1.0}, {"member": "Cl", "r²SCAN+rVV10": 0.0, "HSE06": 0.0, "DD-RSH-CAM": 0.0}, {"member": "Ge", "r²SCAN+rVV10": -1.0, "HSE06": -1.0, "DD-RSH-CAM": -1.0}, {"member": "Se", "r²SCAN+rVV10": 1.0, "HSE06": 1.0, "DD-RSH-CAM": 1.0}, {"member": "Br", "r²SCAN+rVV10": 2.0, "HSE06": 2.0, "DD-RSH-CAM": 2.0}, {"member": "Sn", "r²SCAN+rVV10": -1.0, "HSE06": -1.0, "DD-RSH-CAM": -1.0}, {"member": "Te", "r²SCAN+rVV10": 1.0, "HSE06": 1.0, "DD-RSH-CAM": 1.0}, {"member": "I", "r²SCAN+rVV10": 2.0, "HSE06": 2.0, "DD-RSH-CAM": 2.0}, {"member": "Bi", "r²SCAN+rVV10": 0.0, "HSE06": 0.0, "DD-RSH-CAM": 0.0}], "agreement": {"all methods": {"on_each_member's_sign": {"agree": 11, "disagree": 0, "too_close_to_tell": 6}, "on_each_pair's_order": {"agree": 107, "disagree": 0, "too_close_to_tell": 29}}, "HSE06 against r²SCAN+rVV10": {"on_each_member's_sign": {"agree": 11, "disagree": 0, "too_close_to_tell": 6}, "on_each_pair's_order": {"agree": 107, "disagree": 0, "too_close_to_tell": 29}, "mean_difference": 0.0, "mean_absolute_difference_as_percent_of_the_mean_size": 0.0, "mean_absolute_difference_in_changes_between_members_as_percent_of_their_mean_size": 0.0}, "DD-RSH-CAM against r²SCAN+rVV10": {"on_each_member's_sign": {"agree": 11, "disagree": 0, "too_close_to_tell": 6}, "on_each_pair's_order": {"agree": 107, "disagree": 0, "too_close_to_tell": 29}, "mean_difference": 0.0, "mean_absolute_difference_as_percent_of_the_mean_size": 0.0, "mean_absolute_difference_in_changes_between_members_as_percent_of_their_mean_size": 0.0}}}, {"quantity": "the distance from the guest to its nearest atom at that charge, in Å", "methods_and_checks": ["It is VASP's, in the first supercell, after a search in PBEsol, and wasn't checked against measurement. Each functional relaxes from the last one's structure, and stops once it's predicted to gain under 8 meV more (16 in r²SCAN, after its first step), so distances may be a few hundredths of an Å off its own minimum, or still the last one's."], "members": [{"member": "H", "r²SCAN+rVV10": 1.84}, {"member": "B", "note": "It has no larger supercell.", "r²SCAN+rVV10": 2.1}, {"member": "C", "r²SCAN+rVV10": 2.03}, {"member": "N", "r²SCAN+rVV10": 2.03}, {"member": "O", "r²SCAN+rVV10": 1.75}, {"member": "F", "r²SCAN+rVV10": 1.88}, {"member": "Si", "r²SCAN+rVV10": 2.44}, {"member": "P", "r²SCAN+rVV10": 2.42}, {"member": "S", "r²SCAN+rVV10": 2.49}, {"member": "Cl", "r²SCAN+rVV10": 2.35}, {"member": "Ge", "r²SCAN+rVV10": 2.46}, {"member": "Se", "r²SCAN+rVV10": 2.59}, {"member": "Br", "r²SCAN+rVV10": 2.8}, {"member": "Sn", "r²SCAN+rVV10": 2.61}, {"member": "Te", "r²SCAN+rVV10": 2.73}, {"member": "I", "r²SCAN+rVV10": 2.89}, {"member": "Bi", "r²SCAN+rVV10": 2.71}]}]}